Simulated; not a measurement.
{"formula": "Th2CoAu", "space_group": "P2_1/m", "property": "orbital make-up of the electronic states", "method": {"name": "r²SCAN, with Löwdin's projections of the states", "program": "our DFT code", "known_error": "In our tests on 61 crystals, our DFT code and VASP agreed within 0.05 eV on a centre and 1 point on a share nine times in ten, but another choice of orbitals often changes a share by 10 to 60% of itself, and typically moves a centre by 0.1 eV, or by 0.3 for an early metal's d and 0.7 for a metal's p."}, "notes": ["Our DFT code projects the states on free atoms' orbitals, made orthogonal by Löwdin's method, and our own script averages over energy, so counts and shares are approximate.", "A shell's centre is the mean energy of the middle 80% of its filled states, over all its element's atoms, and its marks are the means around their 10% and 90% points. Its count includes its share of the bonds, so a formally empty shell has one too.", "Energies are from the Fermi level, and states are counted down to −12 eV, or −17 for Th 6d. A shell may have gaps between its marks, so its centre is a mean and needn't be a level. Weight in a distant band can pull a mark far out, and the centre too.", "Densities of states are of both spins, and are converged to about 5%, except beside narrow peaks and in dips. Those at the Fermi level are averaged over about 0.1 eV, so beside a steep edge they take in its tail.", "The rest of the states lies in shells that aren't named, such as most elements' outer s, or in no orbital, as between the atoms. Most metals' empty p shells aren't projected on, so their neighbours' counts and shares take in part of that weight.", "The d shell of Th is wide enough to take in part of the neighbours' states, so its weight in the filled states and at the Fermi level can be too high.", "The f shell of Th is empty in the free atom, so its count is mixed in from other states, and its weight in the filled states and at the Fermi level depends much on the projection.", "These states are calculated without spin–orbit coupling, which would split Au 5d, Th 5f and Th 6d."], "structure": {"cell": {"a": 5.913, "b": 4.241, "c": 8.103, "beta": 110.67}, "sites": [["Th", "2e", 0.2155, 0.25, 0.1601], ["Th", "2e", 0.249, 0.25, 0.7234], ["Co", "2e", 0.6908, 0.25, 0.039], ["Au", "2e", 0.688, 0.25, 0.5389]], "relaxed_in": "r²SCAN", "starting_structure": "a guess, made by putting other elements into another crystal's structure, and relaxing or resizing it with learned potentials"}, "values": {"filled_shells": {"Th 6d": {"electrons_per_atom": 2.9, "centre_eV": -2.23, "lower_mark_eV": -5.1, "upper_mark_eV": -0.4}, "Th 5f": {"electrons_per_atom": 0.5, "centre_eV": -1.65, "lower_mark_eV": -4.4, "upper_mark_eV": -0.3}, "Co 3d": {"electrons_per_atom": 7.9, "centre_eV": -1.86, "lower_mark_eV": -2.6, "upper_mark_eV": -1.2}, "Au 5d": {"electrons_per_atom": 9.4, "centre_eV": -5.41, "lower_mark_eV": -6.1, "upper_mark_eV": -4.3}}, "states_at_the_fermi_level_per_eV_per_atom": 0.7, "mean_states_per_eV_per_atom_in_ranges_from_the_fermi_level": {"−1.5 to 0 eV": 0.77, "−0.3 to 0 eV": 0.81, "0 to 0.3 eV": 0.75, "0 to 1.5 eV": 1.18}, "shares_at_the_fermi_level_percent": {"Th 6d": 51, "Co 3d": 14, "Th 5f": 14, "Au 5d": 2, "the rest": 19}, "states_at_the_fermi_level_per_eV_per_atom_of_its_element": {"Th 6d": 0.72, "Th 5f": 0.19, "Co 3d": 0.4, "Au 5d": 0.052}}, "ground_state": {"method": "r²SCAN", "program": "our DFT code", "energy_above_hull_meV_per_atom": 0, "magnetic_order": "none"}, "notes_on_the_results": {"notes": ["Within 1.5 eV of the Fermi level the density of states, per eV and atom and averaged over about 0.1 eV, is highest (2.20) at the lower end of that range. Within 1.5 eV of the Fermi level it is lowest (0.59) at −0.80 eV."]}, "run_times": {"this_property": ["Our DFT code, r²SCAN single point with density of states (8 atoms, 315 k-points, 1,728-point k-mesh for the density of states): 54 s on 16 vCPUs (Intel Xeon)."]}}